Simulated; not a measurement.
{"series": "Thermal ALD from Ru(cymene)(chd) and O2", "what_changes": "the film or its face", "about": "These values are gathered from the members' own records, and the series may have further members that aren't given here. A pair of members is compared in the methods that have both. The methods disagree on it if two put it in opposite orders, each by more than any stated margin, and it's otherwise too close to tell if one is within that margin. Signs are counted likewise. A percentage is null where the mean size is within the margin. Agreement between methods doesn't show that they're right.", "quantities": [{"quantity": "the lowest temperature at which the film grows, limited or not, in K", "methods_and_checks": ["Our own mean-field simulations of thermal ALD on one face of the film, every 25 °C from 50 to 650 °C, with rate constants from plane-wave DFT: rev-vdW-DF2's structures and vibrations, and each functional's single points. Doses are 10 Pa of the precursor for 2 s and 100 Pa of each co-reactant for 10 s. optB88-vdW is close kin to rev-vdW-DF2, and RPBE has no dispersion, which can give a molecule a false barrier to landing. The model has only the film's own surface and buries free carbon only where a quantity says so, so it can miss the decomposition that ends a real window. It assumes that by-products never return, so that an uphill cycle can run, that a dose of Si or B limits itself, and that just one layer of a compound film can react in a cycle, and mixes freely. It also assumes that H and a co-reactant's own species don't crowd the precursor's, though in DFT's layers they do. Many windows rest on that, so a note gives rev-vdW-DF2's value with shared crowding where it differs. Each cycle has its own list of steps, whose choice can change a carbon-bearing precursor's growth hundreds of times, and decide whether there is any. A full layer can jam, since a step's products need their whole size in it, which can give a false lack of growth. Growth can be very sensitive to those sizes: making one residue 7% smaller cut one cycle's a hundredfold, and giving fragments that differ only in H their own sizes, in place of one, moved some onsets by over 200 K, in several functionals alike. Growth counts as the film's where it's near its composition, the precursor doesn't go on depositing with its residues, and no one foreign solid stays favoured, with over one atom a nm² of its foreign elements on the face, through all the doses (in unlimited growth, the precursor's) of the last cycle, or of most of the last ones where they swing. One usually is after some dose, so a real film may be impure. Growth doesn't count as self-limited where a longer dose of the precursor, or of a co-reactant with Al or Zn, was found to raise the deposit steeply, to several layers. All four functionals put every checked deposition from a halide, a carbonyl or RuO4 too far uphill, by about half of its enthalpy's mean size, so a lack of growth, or etching, may be false even where they agree. This model missed our pass mark against published processes (70% of each outcome right, and temperatures within 50 K, better than guessing their median and 75% in order). So did an earlier version, whose cases guided its changes. It ran at its own doses, on flat faces, and is fitted to no case, but wasn't built blind to any. Growth counted, self-limited or not, at any temperature that the paper tried, unless one foreign solid stayed favoured. The figures are rev-vdW-DF2's. Its new cases are too few for a pass. Of 6 processes that grew the metal, it grew it in 3, but all of those are just old cases with one more dose. In 6 that grew an oxide or a nitride, it grew no metal, but nothing else either. For 7 precursors, its temperatures of decomposition were a mean 219 K from the published ones (42% of the absolute temperature; +162 K with its sign), or 120 K (23%; +40 K) if their carbon can become graphite, against 85 K for guessing their median. Many of the published ones are only upper bounds, and one is disputed. On the old cases, which are no test of the changes, it grew the metal in 19 of the 24 that did (RPBE in 4, and rev-vdW-DF2 in 2 if every adsorbate crowds every other), and wrongly in 3 of the 11 that didn't. It was off by 78 K (16%; +58 K) in 18 lowest reported temperatures of growth, against 47 K for guessing, and by 267 K (50%; +255 K) in 8 of decomposition, or 126 K (24%; +37 K) with graphite, against 86 K. Temperatures outside 50 to 650 °C count as those ends, and without graphite 9 of the 15 precursors didn't decompose below 650 °C. Most of the processes that grew the metal burn the ligands of Ru, Rh or Ir, and none confirms the model's growth from a chloride, or of a silicide or an aluminide. The model also missed our pass mark on published processes for Co, Cu, Ni, Pt, W and four nitrides, with no silicide or aluminide among them. They were listed beforehand, but the model was then changed after runs on closely related cycles, and a few weren't calculated. In rev-vdW-DF2 it grew the metal in 13 of 15 that did (7 if every adsorbate crowds every other, and 4 in RPBE), though two of those were only a Cu precursor's own decomposition. The count stayed at 13 until more of nitrogen's steps were added, which made it 14, but that came after these results had been seen, so the gain is no test. It grew the metal in just 2 of 12 more that had been set aside as poorer tests. It grew a conducting nitride in 2 of 10 that did, and only from 450 °C. Of 28 that gave an oxide, another nitride or nothing, it wrongly grew the conductor in 11 (4 with that crowding), and nothing in 14. With O₂ or O₃ as the only co-reactant, all 12 processes of Co, Cu, Ni and W really gave oxides, but it gave the metal in 7. It was off by a mean 122 K (23% of the absolute temperature; +89 K with its sign) in 11 lowest reported temperatures of growth, most of all on the nitrides, against 79 K for guessing their median. In 11 temperatures of decomposition, many only bounds and none on Cu or Ni, it was off by 264 K (51%; +264 K), or 135 K (26%; +84 K) with graphite, against 66 K. Those figures count as 650 °C the 2 that didn't grow below that, and the 7 that didn't decompose (1 with graphite)."], "members": [{"member": "Ru(0001)", "note": "None up to 923 K in RPBE. With shared crowding, none. How much of it would form wasn't calculated. At 350 °C rev-vdW-DF2 favours solid C after Ru(cymene)(chd), by 0.65 eV an atom; and RuO2 after O2, by 0.64 eV an atom. The model keeps such atoms on top, for another dose to remove, so a real film may be less pure, or that solid. The precursor's carbon has no sink in the model's main runs, so any that stays shuts the face, and limits the growth by assumption. A lack of deposition by the precursor alone, or a window's upper end, is therefore no sign that it's stable. In the other limit, if its carbon can also become graphite with no barrier, which may be too easy, the precursor alone first goes on depositing at 250 °C in rev-vdW-DF2. Only bare C atoms and chains become graphite, so any other fragments can jam the face, and delay that by over 100 K. RuO2 leaves as fast as its vapour pressure in the model allows at 500 °C in RPBE. That rate is an upper bound, and the pressure can be several powers of ten off, so any etching, onset or end of growth there is unsure. Up to 400 °C the film is etched as RuO4 in only some functionals (350 to 400 °C in RPBE), so that may be their error.", "rev-vdW-DF2": 573.0, "r²SCAN+rVV10": 623.0, "optB88-vdW": 623.0}, {"member": "Ru(10-11)", "note": "None up to 923 K in RPBE. With shared crowding, none. At 325 °C rev-vdW-DF2 favours solid C after Ru(cymene)(chd), by 0.46 eV an atom; and RuO2 after O2, by 0.66 eV an atom. The model keeps such atoms on top, for another dose to remove, so a real film may be less pure, or that solid. The precursor's carbon has no sink in the model's main runs, so any that stays shuts the face, and limits the growth by assumption. A lack of deposition by the precursor alone, or a window's upper end, is therefore no sign that it's stable. In the other limit, if its carbon can also become graphite with no barrier, which may be too easy, the precursor alone first goes on depositing at 300 °C in rev-vdW-DF2. Only bare C atoms and chains become graphite, so any other fragments can jam the face, and delay that by over 100 K. RuO3 leaves as fast as its vapour pressure in the model allows at 625 to 650 °C in r²SCAN+rVV10. That rate is an upper bound, and the pressure can be several powers of ten off, so any etching, onset or end of growth there is unsure. Up to 400 °C the film is etched as RuO4 in only some functionals (325 to 400 °C in RPBE), so that may be their error. Near or below the simulated amounts of O*, DFT's layers rebuild the face or react, so their saturation is unsure, and a real face may go on reacting.", "r²SCAN+rVV10": 573.0}, {"member": "Ru(10-15)", "note": "With shared crowding, none. The cycles already deposit from 598 K in rev-vdW-DF2 (solid RuO2), and only the favouring of that solid keeps this from counting. How much of it would form wasn't calculated. At 350 °C, in most or all of the last cycles, rev-vdW-DF2 favours solid C after Ru(cymene)(chd), by 0.05 eV an atom; and RuO2 after O2, by 0.64 eV an atom. The model keeps such atoms on top, for another dose to remove, so a real film may be less pure, or that solid. In the model all sites are alike, and each fragment and top has the best place that was found, so on this face every site can act as the step's edge, and the terraces have no paths of their own. As the precursor lands, a ligand already lets go of much of its hold on the metal, so its binding includes that, and its first barriers aren't those of the whole molecule. Whether a search finds such a form is partly chance, and can make similar precursors' binding differ by over 2 eV. The precursor's carbon has no sink in the model's main runs, so any that stays shuts the face, and limits the growth by assumption. A lack of deposition by the precursor alone, or a window's upper end, is therefore no sign that it's stable. In the other limit, if its carbon can also become graphite with no barrier, which may be too easy, the precursor alone first goes on depositing at 225 °C in rev-vdW-DF2. Only bare C atoms and chains become graphite, so any other fragments can jam the face, and delay that by over 100 K. RuO2 or RuO3 leaves as fast as its vapour pressure in the model allows at 550 to 650 °C in rev-vdW-DF2; 600 to 650 °C in r²SCAN+rVV10; 525 to 650 °C in optB88-vdW; 400 to 575 °C in RPBE. That rate is an upper bound, and the pressure can be several powers of ten off, so any etching, onset or end of growth there is unsure. Up to 400 °C the film is etched as RuO4 in only some functionals (200 °C in RPBE), so that may be their error. Near or below the simulated amounts of O*, DFT's layers rebuild the face or react, so their saturation is unsure, and a real face may go on reacting.", "rev-vdW-DF2": 623.0, "r²SCAN+rVV10": 598.0, "optB88-vdW": 573.0, "RPBE": 498.0}]}, {"quantity": "the lowest temperature at which one dose of the precursor by itself leaves a C atom a nm² in broken ligands, in K", "methods_and_checks": ["Our own mean-field simulations of thermal ALD on one face of the film, every 25 °C from 50 to 650 °C, with rate constants from plane-wave DFT: rev-vdW-DF2's structures and vibrations, and each functional's single points. Doses are 10 Pa of the precursor for 2 s and 100 Pa of each co-reactant for 10 s. optB88-vdW is close kin to rev-vdW-DF2, and RPBE has no dispersion, which can give a molecule a false barrier to landing. The model has only the film's own surface and buries free carbon only where a quantity says so, so it can miss the decomposition that ends a real window. It assumes that by-products never return, so that an uphill cycle can run, that a dose of Si or B limits itself, and that just one layer of a compound film can react in a cycle, and mixes freely. It also assumes that H and a co-reactant's own species don't crowd the precursor's, though in DFT's layers they do. Many windows rest on that, so a note gives rev-vdW-DF2's value with shared crowding where it differs. Each cycle has its own list of steps, whose choice can change a carbon-bearing precursor's growth hundreds of times, and decide whether there is any. A full layer can jam, since a step's products need their whole size in it, which can give a false lack of growth. Growth can be very sensitive to those sizes: making one residue 7% smaller cut one cycle's a hundredfold, and giving fragments that differ only in H their own sizes, in place of one, moved some onsets by over 200 K, in several functionals alike. Growth counts as the film's where it's near its composition, the precursor doesn't go on depositing with its residues, and no one foreign solid stays favoured, with over one atom a nm² of its foreign elements on the face, through all the doses (in unlimited growth, the precursor's) of the last cycle, or of most of the last ones where they swing. One usually is after some dose, so a real film may be impure. Growth doesn't count as self-limited where a longer dose of the precursor, or of a co-reactant with Al or Zn, was found to raise the deposit steeply, to several layers. All four functionals put every checked deposition from a halide, a carbonyl or RuO4 too far uphill, by about half of its enthalpy's mean size, so a lack of growth, or etching, may be false even where they agree. This model missed our pass mark against published processes (70% of each outcome right, and temperatures within 50 K, better than guessing their median and 75% in order). So did an earlier version, whose cases guided its changes. It ran at its own doses, on flat faces, and is fitted to no case, but wasn't built blind to any. Growth counted, self-limited or not, at any temperature that the paper tried, unless one foreign solid stayed favoured. The figures are rev-vdW-DF2's. Its new cases are too few for a pass. Of 6 processes that grew the metal, it grew it in 3, but all of those are just old cases with one more dose. In 6 that grew an oxide or a nitride, it grew no metal, but nothing else either. For 7 precursors, its temperatures of decomposition were a mean 219 K from the published ones (42% of the absolute temperature; +162 K with its sign), or 120 K (23%; +40 K) if their carbon can become graphite, against 85 K for guessing their median. Many of the published ones are only upper bounds, and one is disputed. On the old cases, which are no test of the changes, it grew the metal in 19 of the 24 that did (RPBE in 4, and rev-vdW-DF2 in 2 if every adsorbate crowds every other), and wrongly in 3 of the 11 that didn't. It was off by 78 K (16%; +58 K) in 18 lowest reported temperatures of growth, against 47 K for guessing, and by 267 K (50%; +255 K) in 8 of decomposition, or 126 K (24%; +37 K) with graphite, against 86 K. Temperatures outside 50 to 650 °C count as those ends, and without graphite 9 of the 15 precursors didn't decompose below 650 °C. Most of the processes that grew the metal burn the ligands of Ru, Rh or Ir, and none confirms the model's growth from a chloride, or of a silicide or an aluminide. The model also missed our pass mark on published processes for Co, Cu, Ni, Pt, W and four nitrides, with no silicide or aluminide among them. They were listed beforehand, but the model was then changed after runs on closely related cycles, and a few weren't calculated. In rev-vdW-DF2 it grew the metal in 13 of 15 that did (7 if every adsorbate crowds every other, and 4 in RPBE), though two of those were only a Cu precursor's own decomposition. The count stayed at 13 until more of nitrogen's steps were added, which made it 14, but that came after these results had been seen, so the gain is no test. It grew the metal in just 2 of 12 more that had been set aside as poorer tests. It grew a conducting nitride in 2 of 10 that did, and only from 450 °C. Of 28 that gave an oxide, another nitride or nothing, it wrongly grew the conductor in 11 (4 with that crowding), and nothing in 14. With O₂ or O₃ as the only co-reactant, all 12 processes of Co, Cu, Ni and W really gave oxides, but it gave the metal in 7. It was off by a mean 122 K (23% of the absolute temperature; +89 K with its sign) in 11 lowest reported temperatures of growth, most of all on the nitrides, against 79 K for guessing their median. In 11 temperatures of decomposition, many only bounds and none on Cu or Ni, it was off by 264 K (51%; +264 K), or 135 K (26%; +84 K) with graphite, against 66 K. Those figures count as 650 °C the 2 that didn't grow below that, and the 7 that didn't decompose (1 with graphite)."], "members": [{"member": "Ru(0001)", "note": "None up to 923 K in RPBE. Perhaps lower in rev-vdW-DF2, r²SCAN+rVV10 and optB88-vdW. The precursor's carbon has no sink in the model's main runs, so any that stays shuts the face, and limits the growth by assumption. A lack of deposition by the precursor alone, or a window's upper end, is therefore no sign that it's stable. In the other limit, if its carbon can also become graphite with no barrier, which may be too easy, the precursor alone first goes on depositing at 250 °C in rev-vdW-DF2. Only bare C atoms and chains become graphite, so any other fragments can jam the face, and delay that by over 100 K.", "rev-vdW-DF2": 323.0, "r²SCAN+rVV10": 323.0, "optB88-vdW": 323.0}, {"member": "Ru(10-11)", "note": "None up to 923 K in RPBE. Perhaps lower in rev-vdW-DF2, r²SCAN+rVV10 and optB88-vdW. The precursor's carbon has no sink in the model's main runs, so any that stays shuts the face, and limits the growth by assumption. A lack of deposition by the precursor alone, or a window's upper end, is therefore no sign that it's stable. In the other limit, if its carbon can also become graphite with no barrier, which may be too easy, the precursor alone first goes on depositing at 300 °C in rev-vdW-DF2. Only bare C atoms and chains become graphite, so any other fragments can jam the face, and delay that by over 100 K.", "rev-vdW-DF2": 323.0, "r²SCAN+rVV10": 323.0, "optB88-vdW": 323.0}, {"member": "Ru(10-15)", "note": "Perhaps lower in rev-vdW-DF2, r²SCAN+rVV10, optB88-vdW and RPBE. In the model all sites are alike, and each fragment and top has the best place that was found, so on this face every site can act as the step's edge, and the terraces have no paths of their own. As the precursor lands, a ligand already lets go of much of its hold on the metal, so its binding includes that, and its first barriers aren't those of the whole molecule. Whether a search finds such a form is partly chance, and can make similar precursors' binding differ by over 2 eV. The precursor's carbon has no sink in the model's main runs, so any that stays shuts the face, and limits the growth by assumption. A lack of deposition by the precursor alone, or a window's upper end, is therefore no sign that it's stable. In the other limit, if its carbon can also become graphite with no barrier, which may be too easy, the precursor alone first goes on depositing at 225 °C in rev-vdW-DF2. Only bare C atoms and chains become graphite, so any other fragments can jam the face, and delay that by over 100 K.", "rev-vdW-DF2": 323.0, "r²SCAN+rVV10": 323.0, "optB88-vdW": 323.0, "RPBE": 323.0}], "agreement": {"margin": 25.0, "all methods but RPBE": {"on_each_member's_sign": {"agree": 3, "disagree": 0}, "on_each_pair's_order": {"agree": 0, "disagree": 0, "too_close_to_tell": 3}}, "all methods": {"on_each_member's_sign": {"agree": 3, "disagree": 0}, "on_each_pair's_order": {"agree": 0, "disagree": 0, "too_close_to_tell": 3}}, "r²SCAN+rVV10 against rev-vdW-DF2": {"on_each_member's_sign": {"agree": 3, "disagree": 0}, "on_each_pair's_order": {"agree": 0, "disagree": 0, "too_close_to_tell": 3}, "mean_difference": 0.0, "mean_absolute_difference_as_percent_of_the_mean_size": 0.0, "mean_absolute_difference_in_changes_between_members_as_percent_of_their_mean_size": null}, "optB88-vdW against rev-vdW-DF2": {"on_each_member's_sign": {"agree": 3, "disagree": 0}, "on_each_pair's_order": {"agree": 0, "disagree": 0, "too_close_to_tell": 3}, "mean_difference": 0.0, "mean_absolute_difference_as_percent_of_the_mean_size": 0.0, "mean_absolute_difference_in_changes_between_members_as_percent_of_their_mean_size": null}}}, {"quantity": "the lowest temperature at which the precursor by itself goes on depositing if its carbon can also become graphite with no barrier, in K", "methods_and_checks": ["Our own mean-field simulations of thermal ALD on one face of the film, every 25 °C from 50 to 650 °C, with rate constants from plane-wave DFT: rev-vdW-DF2's structures and vibrations, and each functional's single points. Doses are 10 Pa of the precursor for 2 s and 100 Pa of each co-reactant for 10 s. optB88-vdW is close kin to rev-vdW-DF2, and RPBE has no dispersion, which can give a molecule a false barrier to landing. The model has only the film's own surface and buries free carbon only where a quantity says so, so it can miss the decomposition that ends a real window. It assumes that by-products never return, so that an uphill cycle can run, that a dose of Si or B limits itself, and that just one layer of a compound film can react in a cycle, and mixes freely. It also assumes that H and a co-reactant's own species don't crowd the precursor's, though in DFT's layers they do. Many windows rest on that, so a note gives rev-vdW-DF2's value with shared crowding where it differs. Each cycle has its own list of steps, whose choice can change a carbon-bearing precursor's growth hundreds of times, and decide whether there is any. A full layer can jam, since a step's products need their whole size in it, which can give a false lack of growth. Growth can be very sensitive to those sizes: making one residue 7% smaller cut one cycle's a hundredfold, and giving fragments that differ only in H their own sizes, in place of one, moved some onsets by over 200 K, in several functionals alike. Growth counts as the film's where it's near its composition, the precursor doesn't go on depositing with its residues, and no one foreign solid stays favoured, with over one atom a nm² of its foreign elements on the face, through all the doses (in unlimited growth, the precursor's) of the last cycle, or of most of the last ones where they swing. One usually is after some dose, so a real film may be impure. Growth doesn't count as self-limited where a longer dose of the precursor, or of a co-reactant with Al or Zn, was found to raise the deposit steeply, to several layers. All four functionals put every checked deposition from a halide, a carbonyl or RuO4 too far uphill, by about half of its enthalpy's mean size, so a lack of growth, or etching, may be false even where they agree. This model missed our pass mark against published processes (70% of each outcome right, and temperatures within 50 K, better than guessing their median and 75% in order). So did an earlier version, whose cases guided its changes. It ran at its own doses, on flat faces, and is fitted to no case, but wasn't built blind to any. Growth counted, self-limited or not, at any temperature that the paper tried, unless one foreign solid stayed favoured. The figures are rev-vdW-DF2's. Its new cases are too few for a pass. Of 6 processes that grew the metal, it grew it in 3, but all of those are just old cases with one more dose. In 6 that grew an oxide or a nitride, it grew no metal, but nothing else either. For 7 precursors, its temperatures of decomposition were a mean 219 K from the published ones (42% of the absolute temperature; +162 K with its sign), or 120 K (23%; +40 K) if their carbon can become graphite, against 85 K for guessing their median. Many of the published ones are only upper bounds, and one is disputed. On the old cases, which are no test of the changes, it grew the metal in 19 of the 24 that did (RPBE in 4, and rev-vdW-DF2 in 2 if every adsorbate crowds every other), and wrongly in 3 of the 11 that didn't. It was off by 78 K (16%; +58 K) in 18 lowest reported temperatures of growth, against 47 K for guessing, and by 267 K (50%; +255 K) in 8 of decomposition, or 126 K (24%; +37 K) with graphite, against 86 K. Temperatures outside 50 to 650 °C count as those ends, and without graphite 9 of the 15 precursors didn't decompose below 650 °C. Most of the processes that grew the metal burn the ligands of Ru, Rh or Ir, and none confirms the model's growth from a chloride, or of a silicide or an aluminide. The model also missed our pass mark on published processes for Co, Cu, Ni, Pt, W and four nitrides, with no silicide or aluminide among them. They were listed beforehand, but the model was then changed after runs on closely related cycles, and a few weren't calculated. In rev-vdW-DF2 it grew the metal in 13 of 15 that did (7 if every adsorbate crowds every other, and 4 in RPBE), though two of those were only a Cu precursor's own decomposition. The count stayed at 13 until more of nitrogen's steps were added, which made it 14, but that came after these results had been seen, so the gain is no test. It grew the metal in just 2 of 12 more that had been set aside as poorer tests. It grew a conducting nitride in 2 of 10 that did, and only from 450 °C. Of 28 that gave an oxide, another nitride or nothing, it wrongly grew the conductor in 11 (4 with that crowding), and nothing in 14. With O₂ or O₃ as the only co-reactant, all 12 processes of Co, Cu, Ni and W really gave oxides, but it gave the metal in 7. It was off by a mean 122 K (23% of the absolute temperature; +89 K with its sign) in 11 lowest reported temperatures of growth, most of all on the nitrides, against 79 K for guessing their median. In 11 temperatures of decomposition, many only bounds and none on Cu or Ni, it was off by 264 K (51%; +264 K), or 135 K (26%; +84 K) with graphite, against 66 K. Those figures count as 650 °C the 2 that didn't grow below that, and the 7 that didn't decompose (1 with graphite)."], "members": [{"member": "Ru(0001)", "note": "No temperature can be given in RPBE. The precursor's carbon has no sink in the model's main runs, so any that stays shuts the face, and limits the growth by assumption. A lack of deposition by the precursor alone, or a window's upper end, is therefore no sign that it's stable. In the other limit, if its carbon can also become graphite with no barrier, which may be too easy, the precursor alone first goes on depositing at 250 °C in rev-vdW-DF2. Only bare C atoms and chains become graphite, so any other fragments can jam the face, and delay that by over 100 K.", "r²SCAN+rVV10": 573.0, "optB88-vdW": 498.0}, {"member": "Ru(10-11)", "note": "No temperature can be given in RPBE. The precursor's carbon has no sink in the model's main runs, so any that stays shuts the face, and limits the growth by assumption. A lack of deposition by the precursor alone, or a window's upper end, is therefore no sign that it's stable. In the other limit, if its carbon can also become graphite with no barrier, which may be too easy, the precursor alone first goes on depositing at 300 °C in rev-vdW-DF2. Only bare C atoms and chains become graphite, so any other fragments can jam the face, and delay that by over 100 K.", "rev-vdW-DF2": 573.0, "r²SCAN+rVV10": 623.0, "optB88-vdW": 573.0}, {"member": "Ru(10-15)", "note": "With shared crowding, 423 K. In the model all sites are alike, and each fragment and top has the best place that was found, so on this face every site can act as the step's edge, and the terraces have no paths of their own. As the precursor lands, a ligand already lets go of much of its hold on the metal, so its binding includes that, and its first barriers aren't those of the whole molecule. Whether a search finds such a form is partly chance, and can make similar precursors' binding differ by over 2 eV. The precursor's carbon has no sink in the model's main runs, so any that stays shuts the face, and limits the growth by assumption. A lack of deposition by the precursor alone, or a window's upper end, is therefore no sign that it's stable. In the other limit, if its carbon can also become graphite with no barrier, which may be too easy, the precursor alone first goes on depositing at 225 °C in rev-vdW-DF2. Only bare C atoms and chains become graphite, so any other fragments can jam the face, and delay that by over 100 K.", "rev-vdW-DF2": 498.0, "r²SCAN+rVV10": 548.0, "optB88-vdW": 448.0, "RPBE": 398.0}]}, {"quantity": "the width of the film's window of self-limited growth up to 400 °C, in K (25 for each temperature in it)", "methods_and_checks": ["Our own mean-field simulations of thermal ALD on one face of the film, every 25 °C from 50 to 650 °C, with rate constants from plane-wave DFT: rev-vdW-DF2's structures and vibrations, and each functional's single points. Doses are 10 Pa of the precursor for 2 s and 100 Pa of each co-reactant for 10 s. optB88-vdW is close kin to rev-vdW-DF2, and RPBE has no dispersion, which can give a molecule a false barrier to landing. The model has only the film's own surface and buries free carbon only where a quantity says so, so it can miss the decomposition that ends a real window. It assumes that by-products never return, so that an uphill cycle can run, that a dose of Si or B limits itself, and that just one layer of a compound film can react in a cycle, and mixes freely. It also assumes that H and a co-reactant's own species don't crowd the precursor's, though in DFT's layers they do. Many windows rest on that, so a note gives rev-vdW-DF2's value with shared crowding where it differs. Each cycle has its own list of steps, whose choice can change a carbon-bearing precursor's growth hundreds of times, and decide whether there is any. A full layer can jam, since a step's products need their whole size in it, which can give a false lack of growth. Growth can be very sensitive to those sizes: making one residue 7% smaller cut one cycle's a hundredfold, and giving fragments that differ only in H their own sizes, in place of one, moved some onsets by over 200 K, in several functionals alike. Growth counts as the film's where it's near its composition, the precursor doesn't go on depositing with its residues, and no one foreign solid stays favoured, with over one atom a nm² of its foreign elements on the face, through all the doses (in unlimited growth, the precursor's) of the last cycle, or of most of the last ones where they swing. One usually is after some dose, so a real film may be impure. Growth doesn't count as self-limited where a longer dose of the precursor, or of a co-reactant with Al or Zn, was found to raise the deposit steeply, to several layers. All four functionals put every checked deposition from a halide, a carbonyl or RuO4 too far uphill, by about half of its enthalpy's mean size, so a lack of growth, or etching, may be false even where they agree. This model missed our pass mark against published processes (70% of each outcome right, and temperatures within 50 K, better than guessing their median and 75% in order). So did an earlier version, whose cases guided its changes. It ran at its own doses, on flat faces, and is fitted to no case, but wasn't built blind to any. Growth counted, self-limited or not, at any temperature that the paper tried, unless one foreign solid stayed favoured. The figures are rev-vdW-DF2's. Its new cases are too few for a pass. Of 6 processes that grew the metal, it grew it in 3, but all of those are just old cases with one more dose. In 6 that grew an oxide or a nitride, it grew no metal, but nothing else either. For 7 precursors, its temperatures of decomposition were a mean 219 K from the published ones (42% of the absolute temperature; +162 K with its sign), or 120 K (23%; +40 K) if their carbon can become graphite, against 85 K for guessing their median. Many of the published ones are only upper bounds, and one is disputed. On the old cases, which are no test of the changes, it grew the metal in 19 of the 24 that did (RPBE in 4, and rev-vdW-DF2 in 2 if every adsorbate crowds every other), and wrongly in 3 of the 11 that didn't. It was off by 78 K (16%; +58 K) in 18 lowest reported temperatures of growth, against 47 K for guessing, and by 267 K (50%; +255 K) in 8 of decomposition, or 126 K (24%; +37 K) with graphite, against 86 K. Temperatures outside 50 to 650 °C count as those ends, and without graphite 9 of the 15 precursors didn't decompose below 650 °C. Most of the processes that grew the metal burn the ligands of Ru, Rh or Ir, and none confirms the model's growth from a chloride, or of a silicide or an aluminide. The model also missed our pass mark on published processes for Co, Cu, Ni, Pt, W and four nitrides, with no silicide or aluminide among them. They were listed beforehand, but the model was then changed after runs on closely related cycles, and a few weren't calculated. In rev-vdW-DF2 it grew the metal in 13 of 15 that did (7 if every adsorbate crowds every other, and 4 in RPBE), though two of those were only a Cu precursor's own decomposition. The count stayed at 13 until more of nitrogen's steps were added, which made it 14, but that came after these results had been seen, so the gain is no test. It grew the metal in just 2 of 12 more that had been set aside as poorer tests. It grew a conducting nitride in 2 of 10 that did, and only from 450 °C. Of 28 that gave an oxide, another nitride or nothing, it wrongly grew the conductor in 11 (4 with that crowding), and nothing in 14. With O₂ or O₃ as the only co-reactant, all 12 processes of Co, Cu, Ni and W really gave oxides, but it gave the metal in 7. It was off by a mean 122 K (23% of the absolute temperature; +89 K with its sign) in 11 lowest reported temperatures of growth, most of all on the nitrides, against 79 K for guessing their median. In 11 temperatures of decomposition, many only bounds and none on Cu or Ni, it was off by 264 K (51%; +264 K), or 135 K (26%; +84 K) with graphite, against 66 K. Those figures count as 650 °C the 2 that didn't grow below that, and the 7 that didn't decompose (1 with graphite)."], "members": [{"member": "Ru(0001)", "note": "With shared crowding, 0 K. The precursor's own deposition leaves 0 K of rev-vdW-DF2's window if its carbon can also become graphite with no barrier. At 350 °C rev-vdW-DF2 favours solid C after Ru(cymene)(chd), by 0.65 eV an atom; and RuO2 after O2, by 0.64 eV an atom. The model keeps such atoms on top, for another dose to remove, so a real film may be less pure, or that solid. The precursor's carbon has no sink in the model's main runs, so any that stays shuts the face, and limits the growth by assumption. A lack of deposition by the precursor alone, or a window's upper end, is therefore no sign that it's stable. In the other limit, if its carbon can also become graphite with no barrier, which may be too easy, the precursor alone first goes on depositing at 250 °C in rev-vdW-DF2. Only bare C atoms and chains become graphite, so any other fragments can jam the face, and delay that by over 100 K. RuO2 leaves as fast as its vapour pressure in the model allows at 500 °C in RPBE. That rate is an upper bound, and the pressure can be several powers of ten off, so any etching, onset or end of growth there is unsure. Up to 400 °C the film is etched as RuO4 in only some functionals (350 to 400 °C in RPBE), so that may be their error.", "rev-vdW-DF2": 125.0, "r²SCAN+rVV10": 75.0, "optB88-vdW": 75.0, "RPBE": 0.0}, {"member": "Ru(10-11)", "note": "With shared crowding, 0 K. The precursor's own deposition leaves 50 K of rev-vdW-DF2's window if its carbon can also become graphite with no barrier. At 325 °C rev-vdW-DF2 favours solid C after Ru(cymene)(chd), by 0.46 eV an atom; and RuO2 after O2, by 0.66 eV an atom. The model keeps such atoms on top, for another dose to remove, so a real film may be less pure, or that solid. The precursor's carbon has no sink in the model's main runs, so any that stays shuts the face, and limits the growth by assumption. A lack of deposition by the precursor alone, or a window's upper end, is therefore no sign that it's stable. In the other limit, if its carbon can also become graphite with no barrier, which may be too easy, the precursor alone first goes on depositing at 300 °C in rev-vdW-DF2. Only bare C atoms and chains become graphite, so any other fragments can jam the face, and delay that by over 100 K. RuO3 leaves as fast as its vapour pressure in the model allows at 625 to 650 °C in r²SCAN+rVV10. That rate is an upper bound, and the pressure can be several powers of ten off, so any etching, onset or end of growth there is unsure. Up to 400 °C the film is etched as RuO4 in only some functionals (325 to 400 °C in RPBE), so that may be their error. Near or below the simulated amounts of O*, DFT's layers rebuild the face or react, so their saturation is unsure, and a real face may go on reacting.", "rev-vdW-DF2": 175.0, "r²SCAN+rVV10": 125.0, "optB88-vdW": 175.0, "RPBE": 0.0}, {"member": "Ru(10-15)", "note": "In the model all sites are alike, and each fragment and top has the best place that was found, so on this face every site can act as the step's edge, and the terraces have no paths of their own. As the precursor lands, a ligand already lets go of much of its hold on the metal, so its binding includes that, and its first barriers aren't those of the whole molecule. Whether a search finds such a form is partly chance, and can make similar precursors' binding differ by over 2 eV. The precursor's carbon has no sink in the model's main runs, so any that stays shuts the face, and limits the growth by assumption. A lack of deposition by the precursor alone, or a window's upper end, is therefore no sign that it's stable. In the other limit, if its carbon can also become graphite with no barrier, which may be too easy, the precursor alone first goes on depositing at 225 °C in rev-vdW-DF2. Only bare C atoms and chains become graphite, so any other fragments can jam the face, and delay that by over 100 K. RuO2 or RuO3 leaves as fast as its vapour pressure in the model allows at 550 to 650 °C in rev-vdW-DF2; 600 to 650 °C in r²SCAN+rVV10; 525 to 650 °C in optB88-vdW; 400 to 575 °C in RPBE. That rate is an upper bound, and the pressure can be several powers of ten off, so any etching, onset or end of growth there is unsure. Up to 400 °C the film is etched as RuO4 in only some functionals (200 °C in RPBE), so that may be their error. Near or below the simulated amounts of O*, DFT's layers rebuild the face or react, so their saturation is unsure, and a real face may go on reacting.", "rev-vdW-DF2": 0.0, "r²SCAN+rVV10": 50.0, "optB88-vdW": 0.0, "RPBE": 0.0}], "agreement": {"margin": 25.0, "all methods but RPBE": {"on_each_member's_sign": {"agree": 2, "disagree": 0, "too_close_to_tell": 1}, "on_each_pair's_order": {"agree": 2, "disagree": 0, "too_close_to_tell": 1}}, "all methods": {"on_each_member's_sign": {"agree": 0, "disagree": 0, "too_close_to_tell": 3}, "on_each_pair's_order": {"agree": 0, "disagree": 0, "too_close_to_tell": 3}}, "r²SCAN+rVV10 against rev-vdW-DF2": {"on_each_member's_sign": {"agree": 2, "disagree": 0, "too_close_to_tell": 1}, "on_each_pair's_order": {"agree": 2, "disagree": 0, "too_close_to_tell": 1}, "mean_difference": -16.7, "mean_absolute_difference_as_percent_of_the_mean_size": 50.0, "mean_absolute_difference_in_changes_between_members_as_percent_of_their_mean_size": 57.1}, "optB88-vdW against rev-vdW-DF2": {"on_each_member's_sign": {"agree": 2, "disagree": 0, "too_close_to_tell": 1}, "on_each_pair's_order": {"agree": 3, "disagree": 0}, "mean_difference": -16.7, "mean_absolute_difference_as_percent_of_the_mean_size": 16.7, "mean_absolute_difference_in_changes_between_members_as_percent_of_their_mean_size": 28.6}, "RPBE against rev-vdW-DF2": {"on_each_member's_sign": {"agree": 0, "disagree": 0, "too_close_to_tell": 3}, "on_each_pair's_order": {"agree": 0, "disagree": 0, "too_close_to_tell": 3}, "mean_difference": -100.0, "mean_absolute_difference_as_percent_of_the_mean_size": 100.0, "mean_absolute_difference_in_changes_between_members_as_percent_of_their_mean_size": 100.0}}}]}